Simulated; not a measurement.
{"series": "Al3Ni (space group Pnma) with any excess held in solution", "what_changes": "the composition", "about": "These values are gathered from the members' own records, and the series may have further members that aren't given here. A pair of members is compared in the methods that have both. The methods disagree on it if two put it in opposite orders, each by more than any stated margin, and it's otherwise too close to tell if one is within that margin. Signs are counted likewise. A percentage is null where the mean size is within the margin. Agreement between methods doesn't show that they're right.", "quantities": [{"quantity": "the activation energy for carrying Al through the bulk, in the direction where it's least, in eV", "methods_and_checks": ["Plane-wave DFT, on the structures of each member's meta-GGA, which began from a learned potential's search. PBEsol and RPBE are single points. An activation energy is the slope of the net transport's Arrhenius plot at 300 °C, with dilute defects in equilibrium, and includes their formation. In a compound a tracer's can be lower. This method missed its lab check. The main method differed from the measured values of 12 energies of vacancies' formation and migration by 12% on average; 5 elements' activation energies of self-diffusion by 3% on average; 5 elements' diffusion coefficients at high temperatures by a factor of 6.9 on average (all too low); 7 tracers' activation energies in compounds by 27% on average (5 too high); and 4 tracers' diffusion coefficients in compounds by a factor of 110 on average (all too low). Those are in Al, Co, Cu, Mo, MoSi2, Ni2Si, Ni3Al, NiAl, TiAl and W, and we found no firm value for Ru, Rh or Ir. Only the compounds' tracers were outside our limits. Compounds were taken as exactly stoichiometric, though a slight excess of one element can move their energies by more than these misses."], "members": [{"member": "0.2 at.% more Ni", "note": "It leaves out the divacancy, which could be faster.", "r²SCAN": 1.7, "PBEsol": 1.67, "RPBE": 1.47}, {"member": "stoichiometric", "note": "It leaves out the divacancy, which could be faster.", "r²SCAN": 1.98, "PBEsol": 1.93, "RPBE": 1.71}, {"member": "0.2 at.% more Al", "note": "It leaves out the divacancy, which could be faster. For the Al interstitial: The potential's search left paths untried or unsettled that might be lower along a and along c.", "r²SCAN": 2.16, "PBEsol": 2.17, "RPBE": 2.04}], "agreement": {"margin": 0.05, "all methods": {"on_each_member's_sign": {"agree": 3, "disagree": 0}, "on_each_pair's_order": {"agree": 3, "disagree": 0}}, "PBEsol against r²SCAN": {"on_each_member's_sign": {"agree": 3, "disagree": 0}, "on_each_pair's_order": {"agree": 3, "disagree": 0}, "mean_difference": -0.0233, "mean_absolute_difference_as_percent_of_the_mean_size": 1.5, "mean_absolute_difference_in_changes_between_members_as_percent_of_their_mean_size": 13.0}, "RPBE against r²SCAN": {"on_each_member's_sign": {"agree": 3, "disagree": 0}, "on_each_pair's_order": {"agree": 3, "disagree": 0}, "mean_difference": -0.207, "mean_absolute_difference_as_percent_of_the_mean_size": 10.6, "mean_absolute_difference_in_changes_between_members_as_percent_of_their_mean_size": 32.6}}}, {"quantity": "the activation energy for carrying Ni through the bulk, in the direction where it's least, in eV", "methods_and_checks": ["Plane-wave DFT, on the structures of each member's meta-GGA, which began from a learned potential's search. PBEsol and RPBE are single points. An activation energy is the slope of the net transport's Arrhenius plot at 300 °C, with dilute defects in equilibrium, and includes their formation. In a compound a tracer's can be lower. This method missed its lab check. The main method differed from the measured values of 12 energies of vacancies' formation and migration by 12% on average; 5 elements' activation energies of self-diffusion by 3% on average; 5 elements' diffusion coefficients at high temperatures by a factor of 6.9 on average (all too low); 7 tracers' activation energies in compounds by 27% on average (5 too high); and 4 tracers' diffusion coefficients in compounds by a factor of 110 on average (all too low). Those are in Al, Co, Cu, Mo, MoSi2, Ni2Si, Ni3Al, NiAl, TiAl and W, and we found no firm value for Ru, Rh or Ir. Only the compounds' tracers were outside our limits. Compounds were taken as exactly stoichiometric, though a slight excess of one element can move their energies by more than these misses."], "members": [{"member": "0.2 at.% more Ni", "note": "It leaves out the divacancy, which could be faster.", "r²SCAN": 1.16, "PBEsol": 1.16, "RPBE": 1.1}, {"member": "stoichiometric", "note": "It leaves out the divacancy, which could be faster.", "r²SCAN": 1.99, "PBEsol": 1.94, "RPBE": 1.82}, {"member": "0.2 at.% more Al", "note": "It leaves out the divacancy, which could be faster. For the Al interstitial: The potential's search left paths untried or unsettled that might be lower along a and along c.", "r²SCAN": 2.4, "PBEsol": 2.28, "RPBE": 2.06}], "agreement": {"margin": 0.05, "all methods": {"on_each_member's_sign": {"agree": 3, "disagree": 0}, "on_each_pair's_order": {"agree": 3, "disagree": 0}}, "PBEsol against r²SCAN": {"on_each_member's_sign": {"agree": 3, "disagree": 0}, "on_each_pair's_order": {"agree": 3, "disagree": 0}, "mean_difference": -0.0567, "mean_absolute_difference_as_percent_of_the_mean_size": 3.1, "mean_absolute_difference_in_changes_between_members_as_percent_of_their_mean_size": 9.7}, "RPBE against r²SCAN": {"on_each_member's_sign": {"agree": 3, "disagree": 0}, "on_each_pair's_order": {"agree": 3, "disagree": 0}, "mean_difference": -0.19, "mean_absolute_difference_as_percent_of_the_mean_size": 10.3, "mean_absolute_difference_in_changes_between_members_as_percent_of_their_mean_size": 22.6}}}, {"quantity": "the activation energy for carrying whole formula units through the bulk, in the direction where it's least, in eV", "methods_and_checks": ["Plane-wave DFT, on the structures of each member's meta-GGA, which began from a learned potential's search. PBEsol and RPBE are single points. An activation energy is the slope of the net transport's Arrhenius plot at 300 °C, with dilute defects in equilibrium, and includes their formation. In a compound a tracer's can be lower. This method missed its lab check. The main method differed from the measured values of 12 energies of vacancies' formation and migration by 12% on average; 5 elements' activation energies of self-diffusion by 3% on average; 5 elements' diffusion coefficients at high temperatures by a factor of 6.9 on average (all too low); 7 tracers' activation energies in compounds by 27% on average (5 too high); and 4 tracers' diffusion coefficients in compounds by a factor of 110 on average (all too low). Those are in Al, Co, Cu, Mo, MoSi2, Ni2Si, Ni3Al, NiAl, TiAl and W, and we found no firm value for Ru, Rh or Ir. Only the compounds' tracers were outside our limits. Compounds were taken as exactly stoichiometric, though a slight excess of one element can move their energies by more than these misses."], "members": [{"member": "0.2 at.% more Ni", "note": "It leaves out the divacancy, which could be faster.", "r²SCAN": 1.72, "PBEsol": 1.71, "RPBE": 1.6}, {"member": "stoichiometric", "note": "It leaves out the divacancy, which could be faster.", "r²SCAN": 2.08, "PBEsol": 2.13, "RPBE": 1.86}, {"member": "0.2 at.% more Al", "note": "It leaves out the divacancy, which could be faster. For the Al interstitial: The potential's search left paths untried or unsettled that might be lower along a and along c.", "r²SCAN": 2.4, "PBEsol": 2.27, "RPBE": 2.05}], "agreement": {"margin": 0.05, "all methods": {"on_each_member's_sign": {"agree": 3, "disagree": 0}, "on_each_pair's_order": {"agree": 3, "disagree": 0}}, "PBEsol against r²SCAN": {"on_each_member's_sign": {"agree": 3, "disagree": 0}, "on_each_pair's_order": {"agree": 3, "disagree": 0}, "mean_difference": -0.03, "mean_absolute_difference_as_percent_of_the_mean_size": 3.1, "mean_absolute_difference_in_changes_between_members_as_percent_of_their_mean_size": 26.5}, "RPBE against r²SCAN": {"on_each_member's_sign": {"agree": 3, "disagree": 0}, "on_each_pair's_order": {"agree": 3, "disagree": 0}, "mean_difference": -0.23, "mean_absolute_difference_as_percent_of_the_mean_size": 11.1, "mean_absolute_difference_in_changes_between_members_as_percent_of_their_mean_size": 33.8}}}]}